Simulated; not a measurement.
{"formula": "Y4Se7S", "space_group": "P1", "property": "Seebeck coefficient against doping and temperature", "of": {"carriers": "electrons"}, "method": {"name": "Boltzmann equation at a constant relaxation time, on HSE06's bands with spin–orbit coupling, as our own script fitted them to its levels and r²SCAN's", "program": "The DFT code and BoltzTraP2 26.3.1", "known_error": "In our tests on 16 doped crystals with gaps under 1 eV in r²SCAN, it missed 66 measured coefficients by 20 μV/K in the median, and nine in ten by under 70."}, "notes": ["BoltzTraP2 interpolated the bands from 573 k-points that symmetry leaves distinct, and misses further points near the edges by about 19 meV.", "Each mass is that of one parabolic band with as many electrons and the same conductivity or Seebeck coefficient. Those are of the electrons alone, and count the undoped crystal's own among them.", "The values without an axis are for grains of all orientations side by side. In so low a symmetry the axes are the conductivity's principal ones, which are found anew at each doping and temperature.", "While one sign of carrier conducts, the coefficient depends on how the relaxation time changes with energy, and not on its length. The second set of values has scattering in proportion to the density of states, which in doped crystals missed measurements by more, nearly always falling short, and sometimes had the wrong sign.", "Doping only moves the Fermi level in the static crystal's bands, which is crude at 10²¹ per cm³. Phonon drag and polarons are left out, and whether the crystal can be so doped or so heated isn't calculated."], "caution": "Some of these results are doubtful; see the notes after them.", "values": {"seebeck_coefficient_microvolt_per_K": null}, "structure": {"cell": {"a": 4.058, "b": 8.234, "c": 8.212, "alpha": 90.2, "beta": 90.03, "gamma": 89.95}, "sites": [["Y", "1a", 0, 0, 0], ["Y", "1a", 0.048, 0.4998, 0.0102], ["Y", "1a", 0.4837, 0.7602, 0.56], ["Y", "1a", 0.5585, 0.2475, 0.5589], ["Se", "1a", 0.0297, 0.5008, 0.6534], ["Se", "1a", 0.0865, 0.2452, 0.2865], ["Se", "1a", 0.4632, 0.0058, 0.2798], ["Se", "1a", 0.5132, 0.753, 0.9127], ["Se", "1a", 0.5291, 0.2503, 0.9126], ["Se", "1a", 0.578, 0.5081, 0.282], ["Se", "1a", 0.9532, 0.7476, 0.2858], ["S", "1a", 0.0103, 0.0001, 0.6514]], "relaxed_in": "r²SCAN", "starting_structure": "a guess, made by putting other elements into another crystal's structure, and relaxing or resizing it with learned potentials"}, "ground_state": {"method": "r²SCAN", "program": "dft", "energy_above_hull_meV_per_atom": 34, "magnetic_order": "none"}, "notes_on_the_results": {"notes": ["The interpolation misses further points near the edges by about 19 meV, which is more than our check allows. So the figures are only a guide, and aren't counted as this crystal's values.", "The bands are r²SCAN's, corrected by a fit to HSE06's own levels at 38 k-points. Near the edges the fit misses a point that is left out of it by about 5 meV, on average.", "The bands have a gap of 0.42 eV, against a gap of 0.16 eV in r²SCAN with spin–orbit coupling. HSE06 was made self-consistent on a thin k-mesh, which can widen a narrow gap by about 0.05 eV.", "Within 0.3 eV of their bottom, the conduction bands have minima at Γ (one valley).", "The undoped crystal's own electrons and holes change the coefficient by 10 μV/K or more up to 10¹⁹ per cm³ at 600 K and up to 10¹⁹ at 900 K, and the second set's often at heavier doping and lower temperature too. Those values, of which some even have their sign reversed, hang on the gap, and on giving electrons and holes the same relaxation time.", "The undoped values hang on the gap, and the coefficient above all on the assumption that electrons and holes have the same relaxation time. At 300, 600 and 900 K the two sets disagree even in its sign, so the bands alone don't settle it. At 300 K they hold only for a perfect crystal, since a real one's defects can outnumber so few carriers.", "A null Seebeck coefficient at one doping is where the Fermi level would lie over 0.5 eV beyond the gap, which wasn't calculated.", "The highest power factor is sought among the dopings of 10¹⁷ to 10²¹ per cm³ that give the coefficient the carriers' own sign, and leave the Fermi level within 0.5 eV of the gap. At 900 K it is still rising at one of those limits. At 900 K its coefficient is under 100 μV/K in size, so the carriers' own conduction of heat would leave a poor thermoelectric.", "The remaining notes are on the crystal's structure and ground state.", "In r²SCAN, a gap as narrow as this crystal's is often half the real one, or less."]}, "run_times": {"this_property": ["r²SCAN+SOC single point with band energies, 10 runs (12 atoms, 64 k-points): from 43 s (bands at 11 k-points) to 2.9 min (bands at 88 k-points) on 16 vCPUs (Intel Xeon), summing to 18 min.", "Gaussian-process model of a hybrid's correction to the bands, 3 runs: 2 s each on 4 vCPUs (Intel Xeon), summing to 6 s.", "HSE06+SOC single point with band energies, 2 runs (12 atoms, 12 k-points, light settings): 6.4 min (bands at 18 k-points) and 7.7 min (bands at 12 k-points) on 16 vCPUs (Intel Xeon).", "BoltzTraP2, band interpolation and Boltzmann transport (12 atoms, 10 bands, 573 irreducible k-points): 6 s on 4 vCPUs (Intel Xeon).", "BoltzTraP2, band interpolation and search for valleys (12 atoms, 10 bands, 573 irreducible k-points): 5 s on 4 vCPUs (Intel Xeon).", "Together these used 8.6 vCPU-hours."]}}